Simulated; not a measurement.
{"material": "F-43m AlP(100) on Fdd2 Sr₃As₄(010)", "family": "junctions of semiconductors and insulators", "design": {"substrate": "Sr3As4", "film": "AlP", "fit": 1}, "method": "One abrupt interface between two stoichiometric slabs in vacuum, at 0 K, with the film strained to the substrate. Indices are on the axes of each space group's standard setting. Each crystal was relaxed beforehand in r²SCAN+rVV10 in VASP. The learned potential PET-MAD ranked its faces and endings, and with D3 chose the arrangement, and but for magnetic metals and some other magnets set the film's thinning and inner displacements and each slab's far face, which DFT holds as they are. r²SCAN+rVV10 in our DFT code (PAW, 480 eV, dipole correction) relaxed up to 6 Å on each side of the interface, and the same atoms of each slab alone, for up to three pairs of endings. The values are those of the pair with the highest work of separation less the cost of its two cuts, which is the potential's less what the bare slabs gain in DFT. Band edges are those of the unstrained bulk crystals in HSE06, plus any spin–orbit shift from r²SCAN in VASP, lined up by the atoms' potentials in each slab's middle, and followed to the interface along any field there.", "check_against_measurements": {"summary": "The valence offsets were compared with published measurements on 103 pairs, whatever face was measured, and the conduction offsets on 40, many of them derived from measured gaps. They were 0.91 and 0.93 eV off (root mean square). Half of the valence offsets were within 0.38 eV, but 19 missed by over 1 eV, and the worst by 3.9 eV. Sorted afterwards, those with a face that is said to be made neutral by a partly filled plane, or with a warning of a field, did no better than predicting no change, and those with a gap of over 6 eV were about 1.2 eV off. The work and the dipole are unchecked. About a fifth of the library was added after this comparison: most of its magnets, ordered alloys and semimetals, every crystal of over 24 atoms, and those with Pr, Nd or a noble gas.", "properties": {"valence offset": {"bar": "missed, with a mean error in a change of 0.92 eV, against a bar of 0.35 and 1.76 for predicting no change", "least_change_taken_as_resolved": "0.95 eV"}, "conduction offset": {"bar": "missed, with a mean error in a change of 0.70 eV, against a bar of 0.35 and 1.42 for predicting no change", "least_change_taken_as_resolved": "0.95 eV"}}}, "known_limit": "Our DFT code often warns that a k-mesh, which is shifted off Γ, lacks the crystal's symmetry. For 107 bulk crystals with that warning, the HSE06 gaps were within 0.1 eV of VASP's. Its effect on the slabs is untested.", "warnings": ["Nothing tests how far the two crystals would react in time, or whether this interface could be grown. Other faces, endings or oxygen contents can give very different values."], "caution": "Some of these results are doubtful; see the notes after them.", "substrate": {"formula": "Sr3As4", "space_group": "Fdd2", "lattice_lengths_A": [14.872, 17.891, 5.984], "face": "(010)", "cells_in_the_ending": 1, "outer_planes_before_relaxing": "SrAs, SrAs₂ at 1.5 Å, SrAs at 2.9 Å", "on_the_relaxed_bare_face": "each element's outermost atom lies at a depth of 0.0 Å for As and 0.0 Å for Sr", "hse06_gap_eV": 1.13, "r2scan_rvv10_gap_without_spin_orbit_coupling_eV": 0.83, "spin_orbit_coupling_included": true, "bare_ionisation_energy_eV": 3.77, "bare_electron_affinity_eV": 2.64}, "film": {"formula": "AlP", "space_group": "F-43m", "lattice_lengths_A": [5.464, 5.464, 5.464], "face": "(100)", "cells_in_the_ending": 2, "outer_planes_before_relaxing": "Al, P₂ at 1.4 Å, Al₂ at 2.7 Å", "on_the_relaxed_bare_face": "each element's outermost atom lies at a depth of 0.0 Å for Al and 0.2 Å for P", "note": "The lattice lengths are the unstrained crystal's, and the bare levels the strained film's.", "hse06_gap_eV": 2.27, "r2scan_rvv10_gap_without_spin_orbit_coupling_eV": 1.86, "spin_orbit_coupling_included": false, "bare_ionisation_energy_eV": 5.89, "bare_electron_affinity_eV": 3.63}, "fit": "6 cells of AlP(100) on 2 of Sr₃As₄(010), with [011] along [101], in 89.0 Å² and 154 atoms; the film is strained by +4.2% and −4.7% in the plane and +0.3% along its normal", "values": {"valence_offset_eV": -0.36, "conduction_offset_eV": 0.77, "work_of_separation_J_per_m2": 1.22, "shortest_distance_across_A": 2.37, "interface_dipole_eV": 1.76, "alignment": "straddling (type I), with the lower conduction edge in Sr₃As₄ and the higher valence edge in Sr₃As₄"}, "standard_errors": {}, "definitions": {"valence_offset_eV": "The film's valence edge less the substrate's.", "conduction_offset_eV": "The film's conduction edge less the substrate's.", "work_of_separation_J_per_m2": "The energy to part the interface into two relaxed slabs, with the film still strained.", "shortest_distance_across_A": "The shortest distance between an atom of the substrate and one of the film.", "interface_dipole_eV": "How far joining raises the film's levels against the substrate's, from where a common vacuum level puts them."}, "search": ["the learned potential PET-MAD, with D3's dispersion, relaxed 32 placings of 2 pairs of endings, and has a work of separation of 1.19 J/m² for this one", "Sr₃As₄ ends, before relaxing and in one cell of its face, in SrAs, SrAs₂ at 1.5 Å, SrAs at 2.9 Å", "AlP(100) is made neutral by a partly filled outer plane, and ends, before relaxing and in 2 cells of its face, in Al, P₂ at 1.4 Å, Al₂ at 2.7 Å"], "other_endings": ["in the same DFT with AlP ending in P, Al₂ at 1.4 Å, P₂ at 2.7 Å, which ranks 0.23 J/m² behind: valence offset −0.71 eV, conduction offset +0.43 eV, dipole +2.86 eV and work of separation 1.29 J/m², with a bare ionisation energy of 7.34 eV for AlP and P–As nearest across (its joined cell's furthest atom, of As, moved 1.49 Å; less sure, for states deep in a bare slab's gap, a rearranged joined cell and the start of a reaction or of mixing)"], "bonding": "shortest distance across 2.37 Å (Al–As, the film's atom first); contacts within 1.17 times their covalent radii and 0.7 Å of both atoms' shortest: Al–As 3.4 per nm² at 2.37–2.58 Å, P–Sr 6.7 per nm² at 2.90–3.30 Å", "structure": {"cell_A": [[2.992, 7.436, 0.0], [-8.975, 7.436, 0.0], [0.0, 0.0, 53.76]], "symbols": "Sr As As Sr As As Sr Sr As As Sr As As Sr Sr As As Sr As As Sr Sr As As Sr As As Sr Sr As As Sr As As Sr Sr As As Sr As As Sr Sr As As Sr As As Sr Sr As As Sr As As Sr Sr As As Sr As As Sr Sr As As Sr As As Sr Al P P Al Al P P Al Al P P Al Al P P Al Al P P Al Al P P Al Al P P Al Al P P Al Al P P Al Al P P Al Al P P Al Al P P Al Al P P Al Al P P Al Al P P Al Al P P Al Al P P Al Al P P Al Al P P Al Al P P Al Al P P Al", "substrate_atoms": 70, "positions_from_the_learned_potential_A": [[1.48, 3.94, 7.02], [-1.53, 4.97, 6.92], [-6.03, 8.73, 8.14], [-5.98, 14.81, 8.49], [-0.03, 6.24, 8.41], [-7.56, 9.88, 9.76], [-4.6, 11.14, 9.83], [-6.16, 7.48, 11.34], [-6.11, 13.56, 11.41], [-4.47, 9.88, 12.78], [-7.47, 11.15, 12.82], [-1.48, 5.0, 12.86], [-6.09, 8.71, 14.25], [2.84, 7.4, 14.3], [-4.64, 11.12, 15.81], [1.39, 4.99, 15.87], [0.01, 1.28, 17.25], [-5.98, 7.44, 17.29], [-5.97, 13.59, 17.33], [-4.6, 9.88, 18.72], [1.35, 3.75, 18.77], [-3.14, 7.47, 20.28], [-0.11, 6.16, 20.34], [-7.47, 9.88, 21.72], [-1.49, 3.72, 21.76], [1.51, 5.0, 21.81], [-0.1, 1.34, 23.2], [-0.12, 7.39, 23.17], [1.36, 3.75, 24.72], [-1.58, 4.99, 24.76], [-5.88, 8.66, 26.36], [-6.14, 14.43, 27.52], [-0.0, 6.15, 26.3], [-7.81, 9.76, 27.36], [-4.23, 10.55, 28.15], [-4.5, 3.94, 7.02], [-4.53, 12.41, 6.92], [-0.05, 8.73, 8.14], [-2.99, 7.37, 8.49], [-6.02, 6.24, 8.41], [-1.58, 9.88, 9.76], [-1.61, 3.7, 9.83], [-0.17, 7.48, 11.34], [-3.12, 6.13, 11.41], [-1.48, 2.44, 12.78], [-4.48, 3.72, 12.82], [-4.47, 12.43, 12.86], [-0.11, 8.71, 14.25], [-3.14, 7.4, 14.3], [-1.65, 3.69, 15.81], [-4.6, 4.99, 15.87], [-2.98, 8.71, 17.25], [0.01, 7.44, 17.29], [-2.98, 6.16, 17.33], [-1.61, 2.44, 18.72], [-1.65, 11.19, 18.77], [2.84, 7.47, 20.28], [-6.09, 6.16, 20.34], [-1.48, 9.88, 21.72], [-4.48, 11.15, 21.76], [-4.47, 5.0, 21.81], [-3.14, 8.78, 23.2], [-6.3, 7.35, 23.43], [-1.59, 11.14, 24.75], [-4.46, 12.38, 25.51], [0.39, 8.58, 25.9], [-2.87, 7.47, 26.01], [-5.69, 6.18, 26.74], [-1.23, 9.64, 27.41], [-1.73, 3.91, 27.78], [-5.15, 12.0, 46.62], [-3.97, 5.01, 46.84], [-7.35, 6.6, 46.84], [-4.16, 9.52, 45.37], [-5.66, 5.8, 45.39], [-4.9, 7.65, 44.04], [-3.44, 11.39, 44.05], [-3.17, 7.04, 42.6], [-1.68, 10.76, 42.62], [-3.92, 5.18, 41.31], [-7.41, 6.42, 41.31], [-2.17, 4.56, 39.88], [-5.66, 5.8, 39.88], [-4.92, 7.66, 38.57], [-3.42, 11.38, 38.57], [-5.16, 12.0, 37.14], [-1.67, 10.76, 37.14], [-3.92, 5.18, 35.83], [-7.41, 6.42, 35.83], [-2.16, 4.58, 34.38], [-5.66, 5.79, 34.43], [-4.92, 7.6, 33.12], [-3.38, 11.41, 33.12], [-3.19, 7.04, 31.64], [-1.67, 10.84, 31.61], [-3.7, 5.18, 30.14], [-7.63, 6.42, 30.25], [-5.62, 6.02, 29.29], [-1.16, 2.08, 46.62], [-5.96, 9.96, 46.84], [-0.37, 4.12, 46.84], [2.82, 7.04, 45.37], [1.33, 3.32, 45.39], [2.08, 5.17, 44.04], [0.55, 1.47, 44.05], [-5.16, 12.0, 42.6], [-6.66, 8.28, 42.62], [-5.91, 10.14, 41.31], [-0.43, 3.94, 41.31], [-4.17, 9.52, 39.88], [1.32, 3.32, 39.88], [2.06, 5.18, 38.57], [0.57, 1.46, 38.57], [-1.18, 2.08, 37.14], [-6.66, 8.28, 37.14], [-5.91, 10.14, 35.83], [-0.43, 3.94, 35.83], [-4.16, 9.51, 34.38], [1.31, 3.32, 34.39], [2.04, 5.21, 33.11], [0.54, 1.44, 33.1], [-5.16, 12.01, 31.75], [-6.69, 8.17, 31.72], [-5.7, 10.01, 30.61], [-0.51, 4.01, 30.41], [-7.62, 10.46, 29.61], [-3.16, 7.04, 46.62], [1.02, 7.48, 46.84], [-2.36, 9.08, 46.84], [-2.17, 4.56, 45.37], [-0.67, 8.28, 45.39], [-2.91, 2.69, 44.04], [-1.44, 6.43, 44.05], [-1.17, 2.08, 42.6], [0.32, 5.8, 42.62], [1.07, 7.66, 41.31], [-2.42, 8.9, 41.31], [2.81, 7.04, 39.88], [-0.68, 8.28, 39.88], [-2.92, 2.7, 38.57], [-1.43, 6.42, 38.57], [-3.17, 7.04, 37.14], [0.32, 5.8, 37.14], [1.07, 7.66, 35.83], [-2.42, 8.9, 35.83], [2.81, 7.04, 34.41], [-0.68, 8.3, 34.38], [-2.92, 2.73, 33.06], [-1.42, 6.46, 33.06], [-1.18, 2.06, 31.63], [0.35, 5.88, 31.62], [1.21, 7.63, 30.17], [-2.71, 9.03, 30.43], [-0.75, 8.53, 29.48]], "relaxed_positions_A": [[1.48, 3.94, 7.02], [-1.53, 4.97, 6.92], [-6.03, 8.73, 8.14], [-5.98, 14.81, 8.49], [-0.03, 6.24, 8.41], [-7.56, 9.88, 9.76], [-4.6, 11.14, 9.83], [-6.16, 7.48, 11.34], [-6.11, 13.56, 11.41], [-4.47, 9.88, 12.78], [-7.47, 11.15, 12.82], [-1.48, 5.0, 12.86], [-6.09, 8.71, 14.25], [2.84, 7.4, 14.3], [-4.64, 11.12, 15.81], [1.39, 4.99, 15.87], [0.01, 1.28, 17.25], [-5.98, 7.44, 17.29], [-5.97, 13.59, 17.33], [-4.6, 9.88, 18.72], [1.35, 3.75, 18.77], [-3.14, 7.47, 20.28], [-0.11, 6.16, 20.34], [-7.47, 9.88, 21.72], [-1.49, 3.72, 21.76], [1.51, 5.0, 21.81], [-0.08, 1.3, 23.19], [-0.1, 7.38, 23.17], [1.36, 3.75, 24.72], [-1.57, 4.96, 24.77], [-5.85, 8.66, 26.37], [-6.14, 14.44, 27.52], [-0.03, 6.18, 26.31], [-7.82, 9.76, 27.34], [-4.21, 10.59, 28.2], [-4.5, 3.94, 7.02], [-4.53, 12.41, 6.92], [-0.05, 8.73, 8.14], [-2.99, 7.37, 8.49], [-6.02, 6.24, 8.41], [-1.58, 9.88, 9.76], [-1.61, 3.7, 9.83], [-0.17, 7.48, 11.34], [-3.12, 6.13, 11.41], [-1.48, 2.44, 12.78], [-4.48, 3.72, 12.82], [-4.47, 12.43, 12.86], [-0.11, 8.71, 14.25], [-3.14, 7.4, 14.3], [-1.65, 3.69, 15.81], [-4.6, 4.99, 15.87], [-2.98, 8.71, 17.25], [0.01, 7.44, 17.29], [-2.98, 6.16, 17.33], [-1.61, 2.44, 18.72], [-1.65, 11.19, 18.77], [2.84, 7.47, 20.28], [-6.09, 6.16, 20.34], [-1.48, 9.88, 21.72], [-4.48, 11.15, 21.76], [-4.47, 5.0, 21.81], [-3.12, 8.75, 23.18], [-6.28, 7.34, 23.43], [-1.6, 11.14, 24.73], [-4.48, 12.34, 25.47], [0.38, 8.64, 25.9], [-2.84, 7.48, 26.03], [-5.73, 6.16, 26.67], [-1.23, 9.7, 27.4], [-1.73, 3.95, 27.81], [-5.16, 12.0, 46.64], [-3.97, 5.01, 46.86], [-7.35, 6.6, 46.86], [-4.17, 9.52, 45.39], [-5.66, 5.8, 45.41], [-4.91, 7.65, 44.06], [-3.44, 11.39, 44.07], [-3.17, 7.04, 42.62], [-1.68, 10.76, 42.65], [-3.92, 5.18, 41.33], [-7.41, 6.42, 41.33], [-2.18, 4.56, 39.9], [-5.67, 5.8, 39.9], [-4.92, 7.66, 38.59], [-3.43, 11.38, 38.59], [-5.17, 12.0, 37.16], [-1.68, 10.76, 37.16], [-3.92, 5.18, 35.85], [-7.41, 6.42, 35.85], [-2.17, 4.58, 34.4], [-5.67, 5.79, 34.45], [-4.93, 7.59, 33.13], [-3.38, 11.4, 33.13], [-3.19, 7.05, 31.66], [-1.67, 10.85, 31.61], [-3.7, 5.21, 30.14], [-7.62, 6.37, 30.22], [-5.59, 6.08, 29.25], [-1.17, 2.08, 46.64], [-5.97, 9.96, 46.86], [-0.37, 4.12, 46.86], [2.81, 7.04, 45.39], [1.32, 3.32, 45.41], [2.08, 5.17, 44.06], [0.55, 1.47, 44.07], [-5.17, 12.0, 42.62], [-6.67, 8.28, 42.65], [-5.92, 10.14, 41.33], [-0.43, 3.94, 41.33], [-4.17, 9.52, 39.9], [1.31, 3.32, 39.9], [2.06, 5.18, 38.59], [0.56, 1.46, 38.59], [-1.18, 2.08, 37.16], [-6.67, 8.28, 37.16], [-5.92, 10.14, 35.85], [-0.43, 3.94, 35.85], [-4.17, 9.51, 34.4], [1.3, 3.31, 34.4], [2.04, 5.2, 33.11], [0.53, 1.42, 33.11], [-5.16, 11.97, 31.75], [-6.71, 8.13, 31.72], [-5.71, 9.96, 30.6], [-0.51, 4.01, 30.44], [-7.64, 10.46, 29.6], [-3.16, 7.04, 46.64], [1.01, 7.48, 46.86], [-2.37, 9.08, 46.86], [-2.17, 4.56, 45.39], [-0.68, 8.28, 45.41], [-2.91, 2.69, 44.06], [-1.45, 6.43, 44.07], [-1.18, 2.08, 42.62], [0.31, 5.8, 42.65], [1.06, 7.66, 41.33], [-2.43, 8.9, 41.33], [2.81, 7.04, 39.9], [-0.68, 8.28, 39.9], [-2.93, 2.7, 38.59], [-1.43, 6.42, 38.59], [-3.18, 7.04, 37.16], [0.31, 5.8, 37.16], [1.06, 7.66, 35.85], [-2.43, 8.9, 35.85], [2.8, 7.03, 34.43], [-0.68, 8.31, 34.4], [-2.93, 2.74, 33.06], [-1.42, 6.45, 33.08], [-1.19, 2.05, 31.64], [0.35, 5.88, 31.63], [1.2, 7.63, 30.17], [-2.7, 9.02, 30.43], [-0.75, 8.54, 29.44]], "largest_force_eV_per_A": 0.012}, "notes_on_the_results": {"warnings": ["AlP's bare levels, and so the dipole, are those of its partly filled plane, and may be far from a real surface's. So may the line-up, where the crystals hardly bond.", "The joined cell has rearranged, moving an atom of Sr in Sr₃As₄ by 1.4 Å, and another search could end elsewhere."]}, "run_times": ["structure search with the learned potential PET-MAD and D3 (154 atoms): 431 s on 16 vCPUs (AMD EPYC).", "r²SCAN+rVV10 potentials and edges of a bulk crystal in our DFT code, 2 runs (2 to 14 atoms): 12 to 22 s each on 16 vCPUs (AMD EPYC).", "HSE06 band edges of a bulk crystal in our DFT code, 2 runs (2 to 14 atoms): 4 to 25 s each on 16 vCPUs (AMD EPYC).", "r²SCAN+rVV10 relaxation of a slab in our DFT code, 5 runs (70 to 154 atoms): 66 to 495 s each on 16 vCPUs (Intel Xeon).", "r²SCAN+rVV10 single point of a slab in our DFT code, 5 runs (70 to 154 atoms): 35 to 303 s each on 16 vCPUs (Intel Xeon)."]}